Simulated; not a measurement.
{"property": "energy of a planar fault in a random alloy", "host": "W", "host_structure": "bcc", "alloy": "W(1−x)Mo(x) at x = 0.75", "fault": "midpoint of the slip by 1/2[1 -1 1] on (1 1 0)", "series": ["The midpoint of the slip by 1/2[1 -1 1] on (1 1 0) in bcc W(1−x)Mo(x)"], "definition": "The energy is the excess over the same cell before it slips, for each unit of area. The midpoint lies at or near the top of the slip's barrier. It's the mean over six planes, each slipped in turn, with no atoms changing places, and so with no segregation. The alloy is taken as random, in the host's structure, and needn't be stable so.", "method": "r²SCAN, with plane waves and PAW, in a leaning periodic cell of 72 atoms with no vacuum, and one fault in its 13 Å. The cell is a special quasirandom one of our own making, with as many guests in each plane, annealed so that their pairs, and the changes in those on slipping, are near a random alloy's. Its volume and atoms were relaxed. After each slip the atoms and the cell's height relaxed again, with each atomic plane's centre held sideways. The plane waves faded out smoothly about a cutoff of 450 eV, with Gaussian smearing of 0.2 eV, and energies are taken to zero width. It was relaxed on 3×3×2 k-points, and its energy is on 6×5×4. The DFT code's search for lower electronic states ran on each final structure, on the coarser mesh, and included magnetic ones. PBEsol and RPBE repeated every slip as single points on r²SCAN's structures, at 330 and 330 eV. The structures were scaled by 0.995 for PBEsol and 1.009 for RPBE, which brings the pure host to that functional's own volume. There is no spin–orbit coupling, and no vibration or temperature. r²SCAN took 3 such cells, from different seeds, and the energy is their mean. The other methods took the first alone, and add r²SCAN's change from that to the mean. The details below are the first's.", "known_errors": "The energy of slip hasn't been checked against measurements. Denser k-meshes moved three metallic alloys' energies by about 2 mJ/m² or less, which is up to a third of a small one. Six pure metals in this short cell were within 3 mJ/m² of their own records, which is 16% for Ag. Dilute cells from different seeds can be alike, and then understate the error. ", "fault_energy_mJ_per_m2": {"r2SCAN": 1661, "PBEsol": 1585, "RPBE": 1465}, "agreement": "The methods agree on the sign. They span 196, or 12% of their mean size.", "by_cell_r2SCAN_mJ_per_m2": [1661, 1660, 1661], "by_slip_mJ_per_m2": {"r2SCAN": [1660, 1661, 1662, 1661, 1661, 1660], "PBEsol": [1584, 1587, 1586, 1584, 1584, 1586], "RPBE": [1464, 1466, 1466, 1465, 1465, 1465]}, "standard_deviation_of_single_slips_r2SCAN_mJ_per_m2": 0.6, "at_the_fault_r2SCAN": {"on_the_coarser_mesh_mJ_per_m2": 1640, "expansion_along_the_normal_ang": 0.19, "bonds_across_a_plane": {"Mo–Mo": {"count": 13.5, "mean_ang": 2.792}, "Mo–W": {"count": 9.0, "mean_ang": 2.789}, "W–W": {"count": 1.5, "mean_ang": 2.787}}}, "before_the_slip_r2SCAN": {"a_ang": 3.154, "a_over_the_host's": 0.9954, "bonds_in_the_cell": {"Mo–Mo": {"count": 161.0, "mean_ang": 2.731}, "Mo–W": {"count": 110.0, "mean_ang": 2.732}, "W–W": {"count": 17.0, "mean_ang": 2.737}}, "mean_bader_charges_e": {"Mo": 0.05, "W": -0.14}, "cell_ang": [[7.285, -5.151, 0.0], [1.821, 10.302, 0.0], [0.0, 0.0, 13.383]], "atoms_ang": ["Mo 0.911 1.293 1.120", "Mo 7.287 -1.284 1.118", "W 3.642 1.286 1.110", "W 2.733 3.867 1.117", "Mo 6.374 1.288 1.115", "Mo 5.463 3.858 1.116", "Mo 1.821 6.443 1.117", "Mo 8.194 3.863 1.114", "Mo 4.550 6.435 1.112", "W 1.824 -1.287 1.113", "Mo 5.461 -3.865 1.118", "Mo 4.555 -1.289 1.114", "Mo -0.005 -0.003 3.343", "Mo 6.373 -2.576 3.346", "W 2.731 0.000 3.352", "Mo 1.823 2.577 3.349", "Mo 5.464 0.001 3.344", "Mo 4.551 2.578 3.343", "Mo 0.915 5.153 3.343", "W 7.284 2.572 3.347", "Mo 3.644 5.156 3.349", "Mo 2.731 7.729 3.346", "Mo 6.372 5.146 3.344", "W 3.642 -2.580 3.342", "W 0.907 1.286 5.574", "Mo 7.287 -1.287 5.571", "W 3.644 1.292 5.582", "Mo 2.734 3.866 5.577", "Mo 6.375 1.287 5.576", "Mo 5.464 3.862 5.577", "Mo 1.821 6.441 5.577", "Mo 8.195 3.863 5.574", "Mo 4.553 6.439 5.578", "Mo 1.822 -1.289 5.581", "Mo 5.460 -3.866 5.572", "W 4.554 -1.290 5.578", "Mo -0.002 -0.002 7.808", "W 6.374 -2.572 7.799", "Mo 2.732 -0.003 7.806", "Mo 1.823 2.572 7.804", "Mo 5.463 0.004 7.809", "Mo 4.553 2.580 7.812", "W 0.912 5.145 7.806", "W 7.284 2.575 7.804", "Mo 3.644 5.153 7.806", "Mo 2.728 7.723 7.808", "Mo 6.376 5.153 7.806", "Mo 3.642 -2.576 7.812", "Mo 0.911 1.289 10.035", "Mo 7.283 -1.289 10.039", "Mo 3.644 1.290 10.036", "W 2.732 3.862 10.035", "Mo 6.374 1.289 10.039", "Mo 5.466 3.866 10.037", "Mo 1.818 6.436 10.035", "W 8.198 3.862 10.041", "Mo 4.549 6.437 10.039", "Mo 1.824 -1.289 10.035", "W 5.462 -3.861 10.039", "Mo 4.554 -1.286 10.038", "W 0.001 0.003 12.270", "W 6.373 -2.570 12.275", "Mo 2.734 -0.003 12.263", "Mo 1.823 2.575 12.268", "Mo 5.464 0.005 12.267", "Mo 4.552 2.577 12.265", "Mo 0.911 5.149 12.272", "Mo 7.284 2.575 12.269", "Mo 3.641 5.148 12.265", "W 2.730 7.725 12.265", "Mo 6.375 5.152 12.270", "Mo 3.643 -2.577 12.266"]}, "run_times": ["r²SCAN relaxation of the perfect crystal, in the DFT code (1 atoms): 11 s on 8 vCPUs (AMD EPYC).", "r²SCAN relaxation and single point of the perfect alloy, in the DFT code, 3 runs (72 atoms): 940 to 1,834 s each on 16 vCPUs (AMD EPYC, Intel Xeon).", "r²SCAN relaxation and single point of the alloy, slipped on one plane, in the DFT code, 18 runs (72 atoms): 651 to 2,352 s each on 16 vCPUs (AMD EPYC, Intel Xeon).", "PBEsol search for the perfect crystal's volume, in the DFT code (1 atoms): 5 s on 8 vCPUs (AMD EPYC).", "PBEsol single points on r²SCAN's structures, in the DFT code, 7 runs (72 atoms): 231 to 860 s each on 16 vCPUs (AMD EPYC, AMD EPYC 9755, Intel Xeon).", "RPBE search for the perfect crystal's volume, in the DFT code (1 atoms): 5 s on 8 vCPUs (AMD EPYC).", "RPBE single points on r²SCAN's structures, in the DFT code, 7 runs (72 atoms): 222 to 968 s each on 16 vCPUs (AMD EPYC, AMD EPYC 9755, Intel Xeon)."]}